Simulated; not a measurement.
{"material": "amorphous As₂₄Te₇₆", "family": "chalcogenide glasses", "design": {"Ge": 0, "As": 24, "Sb": 0, "Si": 0, "Ga": 0, "chalcogens": {"Te": 100}}, "nominal_atomic_percent": {"As": 24, "Te": 76.0}, "method": "One small cell of this glass, which a learned potential quenched from the melt. r²SCAN-D3 in the DFT code relaxed the atoms without spin, in a cell whose volume the potential had set, and HSE06 was run on the result. A gap lies between a cell's highest filled and lowest empty levels at Γ. The gap without tail states leaves about four orbitals per hundred atoms out of each band. The formation energy is from the elements' crystals, with no correction. The quench is many orders of magnitude faster than any real melt's, and the glass has no hydrogen or pores, so a deposited film may be denser or lighter. This composition may crystallise or unmix when it is really melted. In tests r²SCAN-D3 lowered the potential's resting cells by 20 to 75 meV/atom, so the potential's structures are approximate.", "check_against_measurements": "None of these values has been checked against measurements.", "atoms_in_the_cell": {"As": 20, "Te": 63}, "shows_crystalline_order": false, "formation_energy_ev_per_atom": 0.122, "r2scan_gap_ev": 0.624, "r2scan_gap_without_tail_states_ev": 0.896, "hse06_gap_ev": 0.887, "hse06_gap_without_tail_states_ev": 1.208, "relaxation": {"converged": true, "steps": 22, "energy_change_ev": -3.725, "largest_force_left_ev_per_angstrom": 0.036}, "structure_from_the_learned_potential": {"cubic_cell_side_angstrom": 14.111, "positions_angstrom": {"As": [[12.81, 1.386, 0.434], [2.74, 12.929, 8.76], [6.316, 2.852, 4.437], [1.804, 6.016, 7.803], [10.617, 6.604, 6.574], [12.388, 9.749, 6.127], [1.887, 2.303, 13.066], [3.486, 4.67, 0.517], [7.489, 1.208, 1.33], [0.622, 10.007, 6.984], [10.408, 3.363, 10.991], [10.906, 6.779, 2.419], [4.253, 9.763, 10.626], [9.489, 13.96, 10.635], [0.323, 4.571, 6.371], [8.531, 5.067, 10.959], [10.077, 1.725, 9.103], [11.385, 7.113, 12.972], [7.344, 11.023, 8.572], [3.285, 8.483, 13.867]], "Te": [[5.792, 7.66, 10.113], [5.128, 10.556, 4.936], [10.214, 13.039, 6.552], [1.474, 2.18, 6.729], [2.072, 8.253, 10.494], [6.602, 3.542, 11.996], [6.904, 11.449, 12.519], [7.684, 2.253, 8.151], [12.763, 10.971, 3.804], [12.082, 13.728, 11.287], [13.251, 6.089, 10.196], [10.844, 2.761, 1.597], [12.84, 14.04, 7.007], [0.676, 1.65, 9.331], [2.674, 3.146, 10.646], [7.872, 9.123, 13.648], [11.211, 2.664, 5.673], [13.721, 11.884, 8.624], [6.865, 0.338, 3.765], [9.577, 4.84, 4.856], [9.898, 8.649, 11.421], [0.985, 6.91, 2.66], [1.542, 10.432, 14.08], [11.798, 11.681, 13.164], [12.375, 4.402, 8.088], [1.933, 13.7, 1.966], [1.31, 11.211, 4.757], [1.209, 13.869, 12.552], [9.997, 11.339, 8.774], [8.047, 5.064, 8.359], [3.359, 0.087, 4.338], [4.013, 4.55, 7.999], [3.649, 13.247, 11.251], [9.289, 1.637, 12.639], [2.807, 7.481, 5.855], [7.234, 3.754, 2.106], [4.572, 0.342, 7.585], [1.512, 6.42, 14.021], [5.253, 0.92, 14.067], [3.94, 10.642, 8.127], [9.377, 8.849, 5.445], [3.762, 2.801, 3.783], [3.634, 8.6, 2.403], [5.307, 12.283, 0.563], [10.558, 0.806, 3.645], [12.839, 7.295, 5.283], [7.616, 7.426, 3.736], [6.327, 14.046, 9.77], [4.553, 5.411, 12.289], [9.58, 10.976, 2.856], [0.484, 1.953, 2.311], [5.13, 6.134, 2.051], [9.51, 5.931, 0.297], [7.259, 11.948, 6.081], [11.876, 8.307, 9.252], [5.178, 5.995, 5.872], [9.885, 12.847, 0.817], [6.695, 9.879, 2.468], [0.208, 10.001, 11.69], [11.938, 8.709, 0.878], [12.887, 4.989, 2.434], [13.556, 3.251, 12.85], [7.512, 8.422, 8.018]]}}, "structure_relaxed_by_dft": {"cubic_cell_side_angstrom": 14.111, "positions_angstrom": {"As": [[12.863, 1.285, 0.548], [3.05, 13.686, 8.816], [6.025, 3.331, 4.564], [1.926, 6.02, 7.781], [10.779, 6.56, 6.49], [12.335, 9.993, 5.661], [1.73, 2.758, 13.112], [3.679, 5.04, 0.639], [7.39, 1.505, 1.595], [0.232, 9.732, 7.086], [10.06, 3.329, 11.247], [10.72, 6.457, 2.184], [3.799, 10.311, 10.733], [9.96, 13.906, 10.625], [0.77, 4.509, 6.165], [7.964, 4.607, 10.744], [10.795, 1.797, 9.412], [11.225, 6.965, 12.761], [7.108, 10.986, 8.524], [2.931, 8.849, 13.793]], "Te": [[5.275, 8.188, 10.326], [5.455, 10.807, 4.397], [10.296, 12.829, 6.644], [1.422, 2.11, 7.045], [2.118, 8.259, 10.569], [6.465, 2.995, 12.217], [6.772, 11.495, 12.483], [8.925, 1.598, 7.459], [13.577, 11.414, 3.725], [12.337, 13.426, 11.689], [13.018, 5.635, 9.879], [10.812, 2.455, 1.696], [12.923, 13.669, 7.322], [0.254, 2.151, 9.575], [2.39, 3.623, 10.714], [7.666, 8.981, 13.344], [11.54, 2.017, 5.632], [13.68, 11.528, 8.928], [7.208, 0.922, 4.119], [9.608, 4.733, 4.891], [9.658, 8.346, 11.104], [1.046, 6.538, 2.686], [0.969, 10.507, 13.801], [11.354, 11.24, 13.025], [12.505, 4.439, 7.414], [1.913, 13.423, 2.388], [1.727, 11.05, 5.285], [1.752, 0.033, 12.808], [9.879, 10.93, 8.658], [7.83, 4.267, 8.17], [3.345, 0.076, 4.61], [4.384, 5.007, 7.844], [3.972, 13.894, 11.285], [9.024, 1.301, 12.606], [2.652, 7.748, 5.904], [6.886, 4.09, 2.128], [4.842, 1.248, 7.894], [1.541, 6.432, 14.048], [5.029, 0.847, 0.595], [3.883, 11.223, 8.257], [8.995, 8.804, 5.717], [3.481, 2.84, 4.173], [3.283, 9.074, 2.29], [5.801, 12.311, 0.973], [11.155, 0.323, 3.45], [12.553, 7.528, 4.76], [8.267, 6.973, 3.767], [7.045, 0.119, 9.226], [4.773, 5.322, 12.379], [9.58, 11.001, 3.031], [0.633, 2.094, 2.219], [5.043, 6.904, 2.061], [9.359, 5.64, 0.002], [6.91, 12.26, 6.168], [11.988, 8.092, 9.166], [4.946, 6.086, 5.26], [9.95, 12.748, 0.922], [7.253, 9.723, 2.166], [13.682, 9.21, 11.668], [11.792, 8.398, 0.774], [13.091, 4.62, 2.503], [13.256, 3.108, 12.779], [6.803, 8.425, 7.861]]}}, "run_times": ["a learned potential's quench at 0.5 K/ps in LAMMPS, 4 melts to a run, 4 runs (400 atoms): 7,395 to 7,590 s each on 4 vCPUs (AMD EPYC).", "a learned potential's quench of 6 small cells in LAMMPS (82 atoms): 270 s on 4 vCPUs (AMD EPYC).", "r²SCAN-D3 relaxation, 6 runs (77 to 83 atoms): 278 to 567 s each on 16 vCPUs (AMD EPYC, Intel Xeon).", "r²SCAN-D3 single point, 6 runs (77 to 83 atoms): 11 to 17 s each on 16 vCPUs (AMD EPYC).", "HSE06 single point, 6 runs (77 to 83 atoms): 38 to 57 s each on 16 vCPUs (AMD EPYC)."]}